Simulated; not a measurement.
{"formula": "BaB2Se4", "space_group": "Cc", "property": "orbital make-up of the electronic states", "method": {"name": "r²SCAN+rVV10, with Löwdin's projections of the states", "program": "our DFT code", "known_error": "In our tests on 61 crystals, our DFT code and VASP agreed within 0.05 eV on a centre and 1 point on a share nine times in ten, but another choice of orbitals often changes a share by 10 to 60% of itself, and typically moves a centre by 0.1 eV, or by 0.3 for an early metal's d and 0.7 for a metal's p."}, "notes": ["Our DFT code projects the states on free atoms' orbitals, made orthogonal by Löwdin's method, and our own script averages over energy, so counts and shares are approximate.", "A shell's centre is the mean energy of the middle 80% of its filled states, over all its element's atoms, and its marks are the means around their 10% and 90% points. Its count includes its share of the bonds, so a formally empty shell has one too.", "Energies are from the valence-band top, and states are counted down to −17 eV. A shell may have gaps between its marks, so its centre is a mean and needn't be a level. Weight in a distant band can pull a mark far out, and the centre too.", "The shares of the highest filled and the lowest empty state are means over any states that are degenerate with them. Those within 0.3 eV can differ, since a flatter band nearby can outweigh that state.", "The rest of the states lies in shells that aren't named, such as most elements' outer s, or in no orbital, as between the atoms. Most metals' empty p shells aren't projected on, so their neighbours' counts and shares take in part of that weight.", "The empty d shell of Ba is projected on for the shares, and not for the counts.", "The d shell of Ba is wide enough to take in part of the neighbours' states, so its weight in the filled states can be too high.", "These states are calculated without spin–orbit coupling, which would split Ba 5p and Se 4p.", "The remaining notes are on the crystal's structure and ground state.", "The gap in r²SCAN+rVV10 is typically 20 to 30% too narrow, by our tests."], "values": {"filled_shells": {"Ba 5p": {"electrons_per_atom": 6.0, "centre_eV": -12.65, "lower_mark_eV": -13.2, "upper_mark_eV": -12.1}, "B 2p": {"electrons_per_atom": 2.4, "centre_eV": null, "lower_mark_eV": null, "upper_mark_eV": -1.8}, "Se 4p": {"electrons_per_atom": 4.5, "centre_eV": -2.38, "lower_mark_eV": -6.0, "upper_mark_eV": -0.4}}, "shares_within_0.3_eV_of_the_valence_band_top_percent": {"Se 4p": 90, "Ba 5d": 4, "B 2p": 3, "the rest": 3}, "shares_within_0.3_eV_of_the_conduction_band_bottom_percent": {"B 2p": 39, "Ba 5d": 28, "Se 4p": 20, "the rest": 14}, "shares_of_the_highest_filled_state_percent": {"Se 4p": 92, "Ba 5d": 4, "B 2p": 2, "the rest": 2}, "shares_of_the_lowest_empty_state_percent": {"B 2p": 37, "Ba 5d": 32, "Se 4p": 18, "the rest": 13}}, "structure": {"cell": {"a": 6.927, "b": 16.517, "c": 6.38, "beta": 112.34}, "sites": [["Ba", "4a", 0, 0.1556, 0], ["B", "4a", 0.0821, 0.4798, 0.9101], ["B", "4a", 0.3109, 0.1352, 0.588], ["Se", "4a", 0.105, 0.2191, 0.5301], ["Se", "4a", 0.2712, 0.4854, 0.7311], ["Se", "4a", 0.3088, 0.0475, 0.7906], ["Se", "4a", 0.4904, 0.1399, 0.4133]], "relaxed_in": "r²SCAN+rVV10", "starting_structure": "a guess, made by putting other elements into another crystal's structure, and relaxing or resizing it with learned potentials"}, "ground_state": {"method": "r²SCAN+rVV10", "program": "our DFT code", "energy_above_hull_meV_per_atom": 0, "magnetic_order": "none"}, "notes_on_the_results": {"notes": ["Part of B 2p lies far down, among the s bands, which pull its lower mark down to −13.2 eV, and can pull its centre too, which comes out at −5.55 eV, so neither is given as a value.", "The highest energy at which Ba 5p holds most of the states is −12.28 eV, and the next band begins 0.05 eV above that."]}, "run_times": {"this_property": ["Our DFT code, r²SCAN+rVV10 single point with density of states, 2 runs (14 atoms, 5×5×5 k-mesh, 10×10×10 k-mesh for the density of states): 1.9 to 2.0 min each on 16 vCPUs (AMD EPYC).", "Of these, the runs added for the analysis of the shells (methods run: r²SCAN+rVV10) used 33 vCPU-minutes.", "Of these, the runs added for the analysis of the band edges (methods run: r²SCAN+rVV10) used 31 vCPU-minutes.", "A calculation may also rest on runs that weren't added for it."]}}